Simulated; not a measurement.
{"reaction": "Al(CH3CH(CH3)O)(CH3)2 + HOSiH2OSiH2OH → Al(OSiH2OSiH2OH)(CH3CH(CH3)O)(CH3) + CH4", "site": "HOSiH2OSiH2OH stands for a pair of neighbouring silanols. The surface is silica.", "what": "Exchange. It breaks Al–C and H–O, and makes Al–O and H–C.", "abbreviations": {"CH3CH(CH3)O": "isopropoxide"}, "about": "In area-selective deposition, unwanted growth often starts at a few sites or flaws of the surface that should stay bare. This is one first reaction at such a site, of a precursor, a fragment of one, an inhibitor, a co-reactant or a by-product. The second reactant is a small molecule that stands for one site of a surface, and its other groups only cap the bonds that would go on into the solid. It's free in the gas, so it lacks the solid's stiffness, crowding and neighbouring sites, and a cap that bends round and binds can set a value or a trend. Each molecule is taken as a monomer, though some dimerise, as many of Al's do. The entropies and rates are those of two free molecules, so they don't give a chance of sticking to a surface. The reaction was listed by rule, so the same pair may react faster in another way, and its molecules may never have been made. A complex may be held by a cap, and needn't be the lowest. Formulas show which atoms were joined at the start, and no multiple bonds.", "method": {"program": "PySCF 2.15.1, in Gaussian basis sets with density fitting. Elements beyond Kr have scalar-relativistic core potentials, and lighter ones no relativity.", "search": "The learned potential OrbMol-v2 searched each molecule's shapes, conformers and spins. It sought the path from random guesses with the bonds half made, and by drawing the free molecules together, and followed each saddle down on both sides. Isomers of one complex are taken to interconvert freely.", "structures": "The lowest few forms of each molecule and the lowest path's saddles were relaxed in ωB97X-D3(BJ), in def2-TZVP with def2-SVP on C and H. So were that path's intermediates, and the reactants' complex and the deepest one where the potential binds them by over 34 kJ/mol, in one whole spin. That functional also gave the harmonic vibrations (by finite differences), the dipoles, the Mayer bond orders and the Hirshfeld charges, whose free atoms are spherical, spin-restricted Hartree–Fock ones.", "energies": "Single points on those structures in def2-TZVPD, with no counterpoise correction. ωB97M-V is the main method, and each molecule has the spin that is lowest in it. Open shells are unrestricted, and so is a singlet saddle, pair's complex or molecule with a partly filled d shell, where ωB97X-D3(BJ) finds that lower. Those states were tested for stability only in that functional, from which the others start. The d⁰ molecules of Cr, Ru and Os were tested too, unless a doubt says otherwise, but are taken as open shells only where all four functionals prefer that by 8 kJ/mol or more, since exact exchange favours it. Other singlet molecules are restricted and untested. r²SCAN has no exact exchange, and usually puts barriers too low. Spin–orbit coupling is left out, but for the levels of free O, OH and halogen atoms, which are from separate first-order PBE0 runs in our DFT code.", "thermal_terms": "Ideal gases at 1 bar, of rigid rotors with unscaled harmonic vibrations, each in one conformer. The entropy of modes under about 100 cm⁻¹ is damped by Grimme's formula. All the methods share these terms.", "rates": "Transition-state theory from the free reactants over each saddle, with Eckart's tunnelling. That is in series with their meeting, as hard spheres 5 Å across, and with the products' parting, by detailed balance with such a meeting (or for a single product, with its falling apart at kT/h). They're forward rates, in the limit of high pressure, with any complex in a steady state. An error of 10 kJ/mol changes one eightfold at 300 °C. The shared entropies' error can be tenfold too, and isn't in the spread."}, "known_errors": ["Against measurements on small molecules, ωB97M-V missed three of our five marks. Its reaction enthalpies are off by 7 kJ/mol on average (8%) in 27 cases with no transition metal, which passed, and by 20 (24%) in 14 with one, which missed. Its 16 rates of abstraction are off threefold on average, which passed. Its 12 other rates are off twentyfold, and their changes between like cases by 106%, which missed. The worst are its only two of transition metals: Ti(NMe2)4 with NH3 is ten million times too slow, for no known reason, and Fe(CO)4 with H2, which changes spin, 20,000 times too fast. Its 20 activation energies are off by 7 kJ/mol (42%), which missed. In that order CCSD(T), which lacks that Ti case, is off by 6%, 16%, elevenfold, eightfold and 21%. Four more cases have no calculated rate. Nearly all the rates are of silanes and germanes, and none is of Mo, W, Ru, Rh or Ir, nor of an exchange between centres, a silylation, an addition to an oxo or a transfer of O.", "In 47 random cases with a rate, most of them small, a separate search from other random starts gave one over ten times higher in 1 (2%), by 300,000 times, and over ten times lower in 2.", "DFT refines only the potential's lowest saddle for a stage, unless that fails. ", "No site's model was checked against a measurement on a surface. So a small difference between two sites may be chance."], "molecules": {"Al(CH3CH(CH3)O)(CH3)2": {"spin": "singlet", "reacting_bonds": ["Al–C 1.95 Å, order 1.08"], "charges_e": ["Al +0.61"], "dipole_D": 0.99, "symmetry_number": 1}, "HOSiH2OSiH2OH": {"spin": "singlet", "reacting_bonds": ["H–O 0.97 Å, order 0.93"], "dipole_D": 2.44, "symmetry_number": 1}, "Al(OSiH2OSiH2OH)(CH3CH(CH3)O)(CH3)": {"spin": "singlet", "reacting_bonds": ["Al–O 1.74 Å, order 0.99"], "charges_e": ["Al +0.53"], "dipole_D": 1.92, "symmetry_number": 1}, "CH4": {"spin": "singlet", "reacting_bonds": ["H–C 1.10 Å, order 1.00"], "dipole_D": 0.0, "symmetry_number": 12}}, "reaction_enthalpy_at_298_K_kJ_mol": {"ωB97M-V": -232.6, "PW6B95-D3(BJ)": -237.2, "PBE0-D3(BJ)": -227.4, "r²SCAN-D4": -238.1, "range": "10.7 kJ/mol, 5% of their mean size", "signs": "agree"}, "of_which_zero_point_kJ_mol": 6.3, "reaction_entropy_at_298_K_J_mol_K": -96.2, "ωB97M-V_reaction_free_energy_at_1_bar_kJ_mol": {"100 °C": -197.0, "200 °C": -187.7, "300 °C": -178.4, "400 °C": -169.0}, "paths": [{"whole_spin": "singlet", "tries": 224, "path": "The lowest found. A lower one may exist.", "stages": [{"saddle_between": "the reactants' complex and the products' complex, by descents on the potential, whose saddle is like this one", "imaginary_mode_cm-1": "1266i", "enthalpy_over_the_free_reactants_at_298_K_kJ_mol": {"ωB97M-V": -55.7, "PW6B95-D3(BJ)": -57.6, "PBE0-D3(BJ)": -67.6, "r²SCAN-D4": -75.1, "range": "19.4 kJ/mol, 30% of their mean size", "signs": "agree"}, "of_which_zero_point_kJ_mol": -0.5, "entropy_at_298_K_J_mol_K": -230.5, "parting": ["Al–C 2.08 Å, order 0.77", "H–O 1.17 Å, order 0.43"], "forming": ["Al–O 1.86 Å, order 0.65", "H–C 1.50 Å, order 0.37"], "other_bonds_between_the_two": ["Al–H 1.81 Å, order 0.17"], "charge_on_the_first_reactants_atoms_e": 0.11, "structure_Å": "Al 0.00 0.00 0.00; C 0.76 -0.52 -1.71; H 1.63 0.12 -1.98; H 1.13 -1.56 -1.69; H 0.03 -0.44 -2.53; C -1.85 -0.81 0.51; H -1.42 -1.50 1.26; H -2.20 -1.38 -0.36; H -2.74 -0.41 1.02; C 2.95 -0.12 2.81; H 4.05 0.01 2.84; H 2.72 -1.16 3.08; H 2.50 0.54 3.57; C 2.41 0.21 1.43; H 2.89 -0.46 0.69; C 2.68 1.65 1.02; H 2.20 2.35 1.73; H 3.76 1.86 1.01; H 2.29 1.86 0.02; O 1.01 -0.05 1.41; O -0.98 1.58 0.01; H -1.65 0.67 0.32; Si -1.01 3.14 0.58; H -2.40 3.63 0.44; H -0.06 3.92 -0.24; O -0.56 3.22 2.13; Si -0.51 2.39 3.56; H 0.80 2.74 4.17; H -1.63 2.84 4.41; O -0.68 0.79 3.33; H 0.01 0.38 2.75"}], "lowest_complexes_found": [{"what": "the reactants' complex", "enthalpy_over_the_free_reactants_at_298_K_kJ_mol": {"ωB97M-V": -121.4, "PW6B95-D3(BJ)": -124.0, "PBE0-D3(BJ)": -123.6, "r²SCAN-D4": -122.9, "range": "2.6 kJ/mol, 2% of their mean size", "signs": "agree"}, "entropy_at_298_K_J_mol_K": -216.8, "parting": ["Al–C 1.96 Å, order 1.09", "H–O 0.98 Å, order 0.89"], "forming": ["Al–O 1.87 Å, order 0.58", "H–C 3.65 Å, order 0.00"], "other_bonds_between_the_two": ["O–Si 1.92 Å, order 0.53"], "charge_on_the_first_reactants_atoms_e": 0.02}]}], "rates": {"°C": [100, 200, 300, 400], "log10_rate_constant_cm3_per_molecule_and_s": {"ωB97M-V": [-10.7, -12.2, -13.2, -13.8], "PW6B95-D3(BJ)": [-10.5, -12.0, -13.0, -13.7], "PBE0-D3(BJ)": [-9.7, -10.9, -12.1, -12.9], "r²SCAN-D4": [-9.5, -10.2, -11.4, -12.3], "range": [1.2, 2.0, 1.8, 1.5]}, "ωB97M-V_log10_chance_per_collision": [-1.2, -2.7, -3.7, -4.4], "ωB97M-V_limited_at_300_°C_by": "a saddle", "ωB97M-V_tunnelling_factor_at_the_highest_saddle": [1.0, 1.0, 1.0, 1.0]}, "doubts": ["Some of these results are doubtful; see the notes after them."], "notes_on_the_results": {"doubts": ["In the product the new group has bent back and binds the metal again (Al–O 1.98 Å, order 0.52), which lowers its enthalpy and entropy. A surface may not allow that, unless it's by a neighbouring group of the site itself.", "The proton passes straight from the first OH. ", "Its highest saddle lies below the free reactants in electronic energy, where transition-state theory overstates the rate. No barrier was sought on the way into the complex before it."]}, "run_times": ["search over shapes, conformers and spins, with the learned potential OrbMol-v2, 3 runs (5 to 20 atoms): 9 to 70 s each on 4 vCPUs (AMD EPYC, Intel Xeon).", "ωB97X-D3(BJ) relaxations and vibrations, and single points in four functionals, in PySCF, 2 runs (11 to 20 atoms): 267 to 726 s each on 8 vCPUs (AMD EPYC).", "search over shapes, conformers and spins, with the learned potential OrbMol-v2 (26 atoms): 169 s on 16 vCPUs (AMD EPYC).", "ωB97X-D3(BJ) relaxations and vibrations, and single points in four functionals, in PySCF (26 atoms): 2,995 s on 16 vCPUs (AMD EPYC).", "ωB97X-D3(BJ) relaxations and vibrations, and single points in four functionals, in PySCF (5 atoms): 15 s on 4 vCPUs (AMD EPYC).", "search for a reaction's path, with the learned potential OrbMol-v2, 2 runs (31 atoms): 1,321 to 1,421 s each on 16 vCPUs (AMD EPYC).", "ωB97X-D3(BJ) saddle search and vibrations, and single points in four functionals, in PySCF (31 atoms): 4,710 s on 16 vCPUs (AMD EPYC).", "ωB97X-D3(BJ) relaxation of a complex, its vibrations, and single points in four functionals, in PySCF (31 atoms): 4,327 s on 16 vCPUs (Intel Xeon)."]}